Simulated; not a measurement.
{"formula": "Y2Pt3AuSn4", "space_group": "P-4m2", "property": "plasma frequency and Fermi velocity", "method": {"name": "r²SCAN", "program": "The DFT code and BoltzTraP2 26.3.1", "known_error": "In our tests on 28 metals, its plasma frequencies missed the measured ones by 13% in the median and were mostly too high, most of all in the magnets Fe and FeSn, at 1.7 and 2.6 times the measured."}, "notes": ["BoltzTraP2 interpolated the bands from 594 irreducible k-points. The sums over the Fermi surface are at 300 K, without spin–orbit coupling. The plasma frequency is Drude's, unscreened. All electrons are taken to have one mean free path λ, which isn't calculated. Correlations that make electrons heavier are left out."], "values": {"plasma_frequency_eV": 5.17, "rms_fermi_velocity_1e5_m_per_s": 7.97, "resistivity_times_mean_free_path_1e-16_ohm_m2": 15.0, "lowest_plasma_frequency_eV": 5.08, "highest_plasma_frequency_eV": 5.22, "resistivity_times_mean_free_path_along_best_axis_1e-16_ohm_m2": 14.6, "resistivity_times_mean_free_path_along_worst_axis_1e-16_ohm_m2": 15.9}, "structure": {"cell": {"a": 4.483, "c": 10.978}, "sites": [["Y", "2g", 0, 0.5, 0.2362], ["Pt", "1a", 0, 0, 0], ["Pt", "2g", 0, 0.5, 0.6311], ["Au", "1b", 0.5, 0.5, 0], ["Sn", "1c", 0.5, 0.5, 0.5], ["Sn", "1d", 0, 0, 0.5], ["Sn", "2g", 0, 0.5, 0.8645]], "relaxed_in": "r²SCAN", "starting_structure": "a guess, made by putting other elements into a known structure and scaling its cell"}, "ground_state": {"method": "r²SCAN", "program": "dft", "energy_above_hull_meV_per_atom": 126, "magnetic_order": "none"}, "notes_on_the_results": {"notes": ["The plasma frequency is 5.22 eV in the ab plane and 5.08 along c, with a root mean square of 5.17. On their own k-mesh, these sums have 0.36 states per eV and atom at the Fermi level.", "The resistivity times λ is 14.6 × 10⁻¹⁶ Ω m² in the ab plane and 15.9 along c, with a harmonic mean of 15.0."]}, "run_times": {"this_property": ["r²SCAN single point with band energies (10 atoms, 196 k-points, bands at 50 k-points): 24 s on 4 vCPUs (AMD EPYC).", "r²SCAN single point with band energies, 6 runs (10 atoms, 196 k-points): from 14 s (bands at 105 k-points) to 34 s (bands at 320 k-points) on 16 vCPUs (AMD EPYC), summing to 2.8 min.", "BoltzTraP2, band interpolation and Boltzmann transport, 4 runs (10 atoms, 6 bands): from 9 s (50 irreducible k-points) to 15 s (594 irreducible k-points) on 4 vCPUs (AMD EPYC), summing to 45 s.", "Together these used 49 vCPU-minutes."]}}